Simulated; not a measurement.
{"series": "Adsorption of water and the alcohols, ROH, on Si(111), with one OH on each top Si atom", "what_changes": "the group R", "about": "These values are gathered from the members' own records, and the series may have further members that aren't given here. A pair of members is compared in the methods that have both. The methods disagree on it if two put it in opposite orders, each by more than any stated margin, and it's otherwise too close to tell if one is within that margin. Signs are counted likewise. A percentage is null where the mean size is within the margin. Agreement between methods doesn't show that they're right.", "quantities": [{"quantity": "adsorption energy, in eV", "methods_and_checks": ["Plane-wave PAW DFT, with one adsorbate in a periodic slab's cell. A learned potential proposed the poses, r²SCAN+rVV10 relaxed the best, and the other functionals took its lowest structure, which they relaxed again on metals and left as it was elsewhere, so another form may be lower in them. Each value is for the lowest structure found in which the adsorbate stays whole, counted from the clean slab and the free adsorbate, and is negative for binding. A member that reacted in every start, or in effect in its lowest structure, is missing. Reactions weren't searched for and no barrier was calculated, so a member with no remark on a lower product may be only metastable too. Members can also differ in their cell, as each one's coverage shows, and unlike surfaces in their slab's thickness and in how fully they're ended."], "members": [{"member": "H2O", "note": "0.9 per nm²; hydrogen-bonded; its class is unchecked against measurements", "r²SCAN+rVV10": -0.83, "rev-vdW-DF2": -0.79, "RPBE-D3": -0.69, "HSE06-D3": -0.79, "ωB97M-V": -0.75}, {"member": "MeOH", "note": "0.9 per nm²; hydrogen-bonded; its class is unchecked against measurements", "r²SCAN+rVV10": -0.8, "rev-vdW-DF2": -0.79, "RPBE-D3": -0.69, "HSE06-D3": -0.78, "ωB97M-V": -0.73}, {"member": "EtOH", "note": "0.9 per nm²; hydrogen-bonded; its class is unchecked against measurements", "r²SCAN+rVV10": -0.86, "rev-vdW-DF2": -0.84, "RPBE-D3": -0.75, "HSE06-D3": -0.83, "ωB97M-V": -0.79}], "agreement": {"margin": 0.05, "all methods": {"on_each_member's_sign": {"agree": 3, "disagree": 0}, "on_each_pair's_order": {"agree": 0, "disagree": 0, "too_close_to_tell": 3}}, "rev-vdW-DF2 against r²SCAN+rVV10": {"on_each_member's_sign": {"agree": 3, "disagree": 0}, "on_each_pair's_order": {"agree": 0, "disagree": 0, "too_close_to_tell": 3}, "mean_difference": 0.0233, "mean_absolute_difference_as_percent_of_the_mean_size": 2.8, "mean_absolute_difference_in_changes_between_members_as_percent_of_their_mean_size": null}, "RPBE-D3 against r²SCAN+rVV10": {"on_each_member's_sign": {"agree": 3, "disagree": 0}, "on_each_pair's_order": {"agree": 1, "disagree": 0, "too_close_to_tell": 2}, "mean_difference": 0.12, "mean_absolute_difference_as_percent_of_the_mean_size": 14.5, "mean_absolute_difference_in_changes_between_members_as_percent_of_their_mean_size": null}, "HSE06-D3 against r²SCAN+rVV10": {"on_each_member's_sign": {"agree": 3, "disagree": 0}, "on_each_pair's_order": {"agree": 0, "disagree": 0, "too_close_to_tell": 3}, "mean_difference": 0.03, "mean_absolute_difference_as_percent_of_the_mean_size": 3.6, "mean_absolute_difference_in_changes_between_members_as_percent_of_their_mean_size": null}, "ωB97M-V against r²SCAN+rVV10": {"on_each_member's_sign": {"agree": 3, "disagree": 0}, "on_each_pair's_order": {"agree": 1, "disagree": 0, "too_close_to_tell": 2}, "mean_difference": 0.0733, "mean_absolute_difference_as_percent_of_the_mean_size": 8.8, "mean_absolute_difference_in_changes_between_members_as_percent_of_their_mean_size": null}}}]}